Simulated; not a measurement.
{"formula": "LiNb2Po4OCl10", "space_group": "P1", "property": "orbital make-up of the electronic states", "method": {"name": "r²SCAN+rVV10, with Löwdin's projections of the states", "program": "our DFT code", "known_error": "In our tests on 61 crystals, our DFT code and VASP agreed within 0.05 eV on a centre and 1 point on a share nine times in ten, but another choice of orbitals often changes a share by 10 to 60% of itself, and typically moves a centre by 0.1 eV, or by 0.3 for an early metal's d and 0.7 for a metal's p."}, "notes": ["Our DFT code projects the states on free atoms' orbitals, made orthogonal by Löwdin's method, and our own script averages over energy, so counts and shares are approximate.", "A shell's centre is the mean energy of the middle 80% of its filled states, over all its element's atoms, and its marks are the means around their 10% and 90% points. Its count includes its share of the bonds, so a formally empty shell has one too.", "What a shell has below the lowest energy that is counted, as in the 2s bands of N, O and F, is left out, so its count can be short.", "Energies are from the Fermi level, and states are counted down to −12 eV. A shell may have gaps between its marks, so its centre is a mean and needn't be a level. Weight in a distant band can pull a mark far out, and the centre too.", "Densities of states are of both spins, and are converged to about 5%, except beside narrow peaks and in dips. Those at the Fermi level are averaged over about 0.1 eV, so beside a steep edge they take in its tail.", "The rest of the states lies in shells that aren't named, such as most elements' outer s, or in no orbital, as between the atoms. Most metals' empty p shells aren't projected on, so their neighbours' counts and shares take in part of that weight.", "These states are calculated without spin–orbit coupling, which would split Po 6p.", "The remaining notes are on the crystal's structure and ground state.", "Nearly all the compounds of Po from which the hull is built are copies of like elements' compounds, so a missing competing phase is likelier than usual.", "The ground state's band edges weren't searched for again with spin–orbit coupling, so its gap with that may be too wide. The ground state's two gaps alone don't show whether spin–orbit coupling has inverted the bands.", "Without a U, r²SCAN+rVV10 can turn an insulating oxide or halide with moments into a metal.", "r²SCAN+rVV10 can give a metal moments that are too large, or that the real one lacks, and can choose the wrong order."], "caution": "The crystal's structure or ground state is in some doubt; see the notes after the results.", "values": {"filled_shells": {"Nb 4d": {"electrons_per_atom": 3.0, "centre_eV": -5.1, "lower_mark_eV": -6.7, "upper_mark_eV": -1.7}, "Po 6p": {"electrons_per_atom": 3.6, "centre_eV": -2.76, "lower_mark_eV": -5.1, "upper_mark_eV": -1.1}, "O 2p": {"electrons_per_atom": 4.7, "centre_eV": -5.64, "lower_mark_eV": -7.4, "upper_mark_eV": -3.2}, "Cl 3p": {"electrons_per_atom": 5.4, "centre_eV": -3.88, "lower_mark_eV": -5.5, "upper_mark_eV": -2.6}}, "states_at_the_fermi_level_per_eV_per_atom": 0.33, "mean_states_per_eV_per_atom_in_ranges_from_the_fermi_level": {"−1.5 to 0 eV": 0.19, "−0.3 to 0 eV": 0.19, "0 to 0.3 eV": 0.36, "0 to 1.5 eV": 0.47}, "shares_at_the_fermi_level_percent": {"Nb 4d": 42, "Po 6p": 40, "Cl 3p": 16, "the rest": 3}, "states_at_the_fermi_level_per_eV_per_atom_of_its_element": {"Nb 4d": 1.25, "Po 6p": 0.59, "O 2p": 0.013, "Cl 3p": 0.094}}, "structure": {"cell": {"a": 6.586, "b": 8.81, "c": 9.04, "alpha": 81.95, "beta": 86.41, "gamma": 72.9}, "sites": [["Li", "1a", -0.002, 0.0028, -0.0076], ["Nb", "1a", 0.5294, 0.7274, 0.8633], ["Nb", "1a", 0.5107, 0.0203, 0.1362], ["Po", "1a", 0.1159, 0.5795, 0.4761], ["Po", "1a", 0.2303, 0.2777, 0.6652], ["Po", "1a", 0.8156, 0.4779, 0.3235], ["Po", "1a", 0.9277, 0.1766, 0.5138], ["O", "1a", 0.508, 0.8789, 0.9952], ["Cl", "1a", 0.1566, 0.8847, 0.7836], ["Cl", "1a", 0.1592, 0.1833, 0.0677], ["Cl", "1a", 0.3759, 0.5782, 0.0493], ["Cl", "1a", 0.3835, 0.8657, 0.3338], ["Cl", "1a", 0.5101, 0.546, 0.6887], ["Cl", "1a", 0.5303, 0.2094, 0.2995], ["Cl", "1a", 0.6423, 0.8893, 0.6628], ["Cl", "1a", 0.6587, 0.1742, 0.9333], ["Cl", "1a", 0.8738, 0.5837, 0.9234], ["Cl", "1a", 0.8774, 0.8607, 0.2003]], "relaxed_in": "r²SCAN+rVV10", "starting_structure": "a guess, made by putting other elements into another crystal's structure, with its cell estimated from like compounds, by learned potentials and a fit to DFT's volumes"}, "ground_state": {"method": "r²SCAN+rVV10", "program": "our DFT code", "energy_above_hull_meV_per_atom": 35, "magnetic_order": "antiferromagnetic", "kind_of_order_is_decided_in_this_method": false}, "notes_on_the_results": {"notes": ["Within 1.5 eV of the Fermi level the density of states, per eV and atom and averaged over about 0.1 eV, is highest (1.08) at +0.50 eV. It stays above half of that from +0.28 to +0.62 eV. Unaveraged, it is under 0.002, as in a gap or a very light band, from about −0.93 to −0.18 eV.", "The remaining notes are on the crystal's structure and ground state.", "The magnetic order is undecided, since the lowest states are too close to rank with confidence.", "The ground state's Fermi level lies about 0.2 eV above a gap of about 0.8 eV, with 2 electrons between them for every 36 atoms."]}, "run_times": {"this_property": ["Our DFT code, r²SCAN+rVV10 single point with density of states (36 atoms, 48 k-points, 384-point k-mesh for the density of states, spin-polarised): 40 min on 16 vCPUs (Intel Xeon)."]}}